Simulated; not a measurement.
{"property": "local vibrational modes of a defect", "host": "α-Al₂O₃", "formula": "Al2O3", "defect": "Ca on a site of Al paired with an interstitial H", "symbol": "Ca_Al–H_i", "charge": "+2", "space_group_of_the_host": "R-3c", "series": ["Local modes of an interstitial H paired with another defect, in α-Al₂O₃", "Local modes of Ca_Al–H_i in α-Al₂O₃, by charge", "Local modes of Ca_Al–H_i(+2) across hosts"], "method": "Every value is calculated by DFT, and not measured, in the plane-wave PAW program VASP 6.6.1, and is in the meta-GGA r²SCAN unless it's under another method's name. The cell has 80 sites, on the lattice of r²SCAN in our DFT code, with one mean-value k-point, a cutoff of 500 eV and the PAW files Al, Ca_sv_GW, H_GW and O_GW_new. Its charge has a uniform background, and its forces no correction for that. Each run began with a rough one in PBEsol, from neutral atoms, whose mismatch in charge can set off a BRMIX warning there. The form and spin that it starts from were the lowest at this charge in HSE06, in a search of many sites, shapes and spins in our DFT code, on an earlier build, in which this charge is stable for some Fermi levels. That leaves out states whose carrier spreads into the host's bands. Such a search misses a lower form in about 4% of cases. r²SCAN relaxed that start, and moved the light atom (H#1) by ±0.02 Å along three axes. The other force constants began as the perfect supercell's in r²SCAN, with guessed springs for new bonds. Those that a local mode needs were then calculated, by further moves along it, until at least 95% of it lay along calculated moves. That analysis is by our own code. To compare methods, the screened hybrid HSE06 and the GGAs PBEsol and RPBE were each set to relax the defect in that cell, and to move it there along the highest of those modes, up to three (only the highest of a degenerate set), allowing for a small change in their shape. All keep that one lattice. Each method's own would change its values. A stretch's anharmonic levels solve Schrödinger's equation on r²SCAN's curve along that mode alone. That leaves out its coupling to bends, rotation and the neighbours' own motion, which matters most for H between two atoms or in a strong hydrogen bond. There is no dispersion term, spin–orbit coupling, temperature or zero-point expansion of the lattice.", "lab_check": "For modes of H, r²SCAN passed a check against 43 measured lines, mostly stretches, in Si, Ge, III–V and II–VI compounds and oxides. Taking the anharmonic fundamental where one is given, it was 3.3% off on average and 12% at worst, and its changes between defects in one host were 15% off, with the right sign in all 61 that were over 3%. Ten of those stretches have only a harmonic value, which was 5% too high on average. With the same anharmonic shifts, HSE06 was about 4% off (mostly too high), PBEsol 6% (mostly too low) and RPBE 3%. Over both H and heavier atoms, 45 isotope shifts were 4.6% off. Most of the measured lines were read in abstracts, reviews and tables, and no mode in a gap of the host's bands was among them.", "known_error": "In 95 defects in oxides, nitrides and other crystals with wide gaps, a cell of about twice this size changed local modes by 0.5% on average and 2.6% at most, but for one that relaxed otherwise. A 2×2×2 k-mesh changed those of about 120 defects by 0.2% on average and 3% at most. Harder PAW files at 950 eV changed 115 defects' modes by 0.5% on average and 7% at most. Moving every atom changed three defects' by at most 0.2%. A mode near a band's edge can count as local in one cell and not in another, and one can be missed if it's weakly localised, above all in a gap, or if it lies mostly on a displaced neighbour. Under 1,000 cm⁻¹ HSE06's values, which come from its forces, are now and then rough. ", "definitions": "A local mode here lies outside the perfect crystal's phonon bands (over 1% above their top, or in a gap and 2.5% clear of them), and has at least 30% of its kinetic energy on the light atoms and their neighbours. The defect's other atoms may have modes of their own, which are given apart, and only where they were calculated and lie over 2% above the bands. The point group is that of the atoms within about 3 Å of the defect, to 0.05 Å. Modes that it makes degenerate are given as one, at their mean, since the cell's shape and its k-points can split them, and can lower the point group too. Wavenumbers are harmonic unless they're called anharmonic, and are for each element's commonest isotope. Whether a mode shows in infrared absorption or Raman scattering isn't calculated. A light atom's force constants and own wavenumbers are with every other atom held, along its three principal axes, and aren't lines of a spectrum. Its quartiles are those of the wavenumbers among which its kinetic energy along that axis is shared once all atoms move. Inside the host's bands these are rough, since they rest mostly on the perfect crystal's force constants, and are no sharp lines. A small v is a vacancy.", "notes": ["In the search this charge was not stable in r²SCAN, so it may not occur in equilibrium.", "In the run with a net spin of 0 μB the energy stopped changing before the density was self-consistent, so that energy is rough."], "structure_in_r²SCAN": {"shape": "One Ca lies on a 6-fold site of Al, with 6 O at 2.10 to 2.39 Å. One H lies between the sites, with 1 O at 0.99 Å. Those two atoms are 3.15 Å apart.", "point_group": "C1", "atoms_Å": {"H#1": "0.000 0.000 0.000", "O#2": "0.143 0.598 0.773", "Ca#3": "1.799 0.699 2.495", "O#4": "1.020 -0.738 -1.239", "O#5": "0.872 2.511 3.074", "O#6": "3.825 0.531 3.095", "O#7": "5.686 -0.703 2.958", "O#8": "1.024 4.765 2.979"}, "largest_force_left_eV/Å": 0.005}, "electrons_in_r²SCAN": {"net_spin_μB": 2, "moments_in_the_atoms'_spheres_μB": {"O#5": 0.3, "O#6": 0.29, "O#7": 0.38, "O#8": 0.3}, "least_gap_within_one_spin_at_the_k_point_eV": 0.29, "energies_of_other_net_spins_above_it_unrelaxed_eV": {"0 μB, with every electron paired (opposed spins weren't tried, and may lie lower)": 0.46, "4 μB": 7.98}}, "top_of_the_host's_phonon_bands_in_r²SCAN": "877 cm⁻¹, from the force constants of a perfect cell of 190 sites. Those lack the long-range field of the longest longitudinal optical waves, which may lie higher, or in a gap. Without that field a gap among the optical bands can also close, and a mode in it then isn't listed.", "local_modes": [{"r²SCAN_wavenumber_cm⁻¹": 3315, "degeneracy": 1, "lies": "278% above the host's phonon bands", "motion": "It mainly stretches O#2–H#1.", "shares_of_its_kinetic_energy": {"H#1": 0.94, "O#2": 0.06}, "moves_for_a_longest_of_1": {"H#1": "-0.19 -0.60 -0.78", "O#2": "0.01 0.04 0.05"}, "changes_of_bonds_with_those_moves": {"H#1–O#2": 1.06}, "direction_of_H#1's_move": "39° from the c axis", "isotopes_in_r²SCAN": [{"change": "D in place of H at H#1", "wavenumber_cm⁻¹": 2411, "shift_cm⁻¹": -904.3, "ratio_of_H's_to_D's": 1.375}, {"change": "¹⁸O in place of ¹⁶O at O#2", "wavenumber_cm⁻¹": 3305, "shift_cm⁻¹": -10.2}], "anharmonic_in_r²SCAN": {"fundamental_cm⁻¹": "not given, as the stretch pulls on the neighbours too hard for one coordinate to describe it, which makes its harmonic value rough too", "change_in_O#2–H#1_in_Å_and_energy_in_eV": ["-0.263 2.849", "-0.132 0.473", "0.000 0.000", "0.132 0.241", "0.263 0.709", "0.395 1.199", "0.527 1.643"]}, "by_method_cm⁻¹": {"r²SCAN": 3315, "HSE06": 3410, "PBEsol": 3024, "RPBE": 3190}, "methods'_range_as_%_of_their_mean": 11.9}, {"r²SCAN_wavenumber_cm⁻¹": 1244, "degeneracy": 1, "lies": "42% above the host's phonon bands", "motion": "H#1 moves across its bond to O#2: a bend, or wag.", "shares_of_its_kinetic_energy": {"H#1": 0.94}, "moves_for_a_longest_of_1": {"H#1": "0.46 0.64 -0.61"}, "direction_of_H#1's_move": "52° from the c axis", "isotopes_in_r²SCAN": [{"change": "D in place of H at H#1", "wavenumber_cm⁻¹": 918, "shift_cm⁻¹": -326.6, "ratio_of_H's_to_D's": 1.356}], "by_method_cm⁻¹": {"r²SCAN": 1244, "HSE06": 1241, "PBEsol": 1241, "RPBE": 1223}, "methods'_range_as_%_of_their_mean": 1.7}], "light_atoms_in_r²SCAN": [{"atom": "H#1", "neighbours_Å": {"O#2": 0.988}, "nearest_N_O_or_F_that_it_faces": "O#4, at 1.77 Å from it and 2.57 Å from O#2, with an angle of 136° at the H", "principal_axes": [{"axis": "0.19 0.60 0.78", "force_constant_eV/Å²": 38.5, "own_wavenumber_cm⁻¹": 3223, "quartiles_cm⁻¹": [3320, 3320, 3320]}, {"axis": "0.46 0.64 -0.61", "force_constant_eV/Å²": 5.47, "own_wavenumber_cm⁻¹": 1215, "quartiles_cm⁻¹": [1240, 1240, 1240]}, {"axis": "0.87 -0.47 0.16", "force_constant_eV/Å²": 1.92, "own_wavenumber_cm⁻¹": 721, "quartiles_cm⁻¹": [540, 790, 870]}], "harmonic_zero_point_energy_saved_by_D_meV": 91}], "bonds_by_method_Å": {"H#1–O#2": {"r²SCAN": 0.988, "HSE06": 0.983, "PBEsol": 1.012, "RPBE": 0.997}, "H#1···O#4": {"r²SCAN": 1.766, "HSE06": 1.772, "PBEsol": 1.697, "RPBE": 1.746}}, "host_crystal": {"primitive_cell_Å": ["-4.7596 0.0000 0.0000", "2.3798 -4.1219 0.0000", "-2.3798 1.3740 4.3321"], "supercell_matrices": {"80 sites": [[-2, -2, 0], [-2, 0, 0], [0, 0, -2]]}}, "run_times": ["r²SCAN relaxation, force constants and local modes, in VASP, in the small cell (81 atoms): 5,206 s on 16 vCPUs (AMD EPYC).", "HSE06 relaxation and displacements, in VASP, in the small cell (81 atoms): 1,722 s on 32 vCPUs (AMD EPYC).", "PBEsol relaxation and displacements, in VASP, in the small cell (81 atoms): 999 s on 16 vCPUs (AMD EPYC).", "RPBE relaxation and displacements, in VASP, in the small cell (81 atoms): 849 s on 16 vCPUs (AMD EPYC).", "r²SCAN single point at another spin, in VASP, in the small cell, 2 runs (81 atoms): 139 to 201 s each on 16 vCPUs (AMD EPYC)."]}